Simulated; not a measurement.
{"series": "Wet etching by F⁻, with 3 further water molecules: A bond at a corner of a ten-atom cage cut from silicon and capped with H, as on a (111) face", "what_changes": "the centre's groups", "about": "These values are gathered from the members' own records, and the series may have further members that aren't given here. A pair of members is compared in the methods that have both. The methods disagree on it if two put it in opposite orders, each by more than any stated margin, and it's otherwise too close to tell if one is within that margin. Signs are counted likewise. A percentage is null where the mean size is within the margin. Agreement between methods doesn't show that they're right.", "quantities": [{"quantity": "the free-energy barrier at 25 °C, in kJ/mol, as the largest rise from the separate reactants, their complex or an intermediate", "methods_and_checks": ["Each cluster is a free molecule, whose name gives the bond that breaks after a dash, or as atoms 1 and 2 of its SMILES, and one step's rate isn't a film's etch rate. The functionals' values are def2-TZVPD single points by PySCF 2.15.1, in SMD water unless another continuum is named, on B3LYP-D4's structures, which a learned potential proposed, and with B3LYP-D4's vibrations. Any CCSD(T) is Psi4 1.11's DLPNO, with MP2's correction to the basis limit and ωB97M-V's solvation. The separate reactants are the cluster alone, and the etchant with its waters, each at 1 mol/L but for water, which is pure. Every method's barrier is along the path whose top is the lowest found by ωB97M-V, though it may start from a minimum beside that path, and every method's highest free energy is on that same path, which needn't be the lowest by the other methods. These calculations missed their check against measurements. ωB97M-V's barriers are 13 kJ/mol (17%) off on average for molecules in water, and order 49 of 53 clearly different pairs rightly, but its differences are about as far off as the measured ones are large. Against films' etch rates it's 27 kJ/mol (30%) off for Si, Ge and their compounds, and 44 (54%) too low for metals' oxides. It orders only 24 of 35 clear pairs of films rightly, and wrongly makes nitride faster than silica in dilute HF, and Ge slower than Si in H₂O₂."], "members": [{"member": "SiH–Si at a corner of a ten-atom cage cut from silicon and capped with H, as on a (111) face", "note": "Associative.", "ωB97M-V": 103.5, "PBE0-D3(BJ)": 116.5, "r²SCAN-D4": 110.3, "LC-ωPBE-D3(BJ)": 132.9, "ωB97M-V in C-PCM": 99.4}, {"member": "Si(OH)–Si at a corner of a ten-atom cage cut from silicon and capped with H, as on a (111) face", "note": "Associative.", "ωB97M-V": 64.1, "PBE0-D3(BJ)": 70.0, "r²SCAN-D4": 58.1, "LC-ωPBE-D3(BJ)": 90.7, "ωB97M-V in C-PCM": 57.5}, {"member": "SiF–Si at a corner of a ten-atom cage cut from silicon and capped with H, as on a (111) face", "note": "Associative. Its record lists a doubt.", "ωB97M-V": 69.8, "PBE0-D3(BJ)": 86.9, "r²SCAN-D4": 78.5, "LC-ωPBE-D3(BJ)": 103.5, "ωB97M-V in C-PCM": 66.4}], "agreement": {"margin": 4.0, "all methods": {"on_each_member's_sign": {"agree": 3, "disagree": 0}, "on_each_pair's_order": {"agree": 3, "disagree": 0}}, "PBE0-D3(BJ) against ωB97M-V": {"on_each_member's_sign": {"agree": 3, "disagree": 0}, "on_each_pair's_order": {"agree": 3, "disagree": 0}, "mean_difference": 12.0, "mean_absolute_difference_as_percent_of_the_mean_size": 15.2, "mean_absolute_difference_in_changes_between_members_as_percent_of_their_mean_size": 28.4}, "r²SCAN-D4 against ωB97M-V": {"on_each_member's_sign": {"agree": 3, "disagree": 0}, "on_each_pair's_order": {"agree": 3, "disagree": 0}, "mean_difference": 3.17, "mean_absolute_difference_as_percent_of_the_mean_size": 9.1, "mean_absolute_difference_in_changes_between_members_as_percent_of_their_mean_size": 37.3}, "LC-ωPBE-D3(BJ) against ωB97M-V": {"on_each_member's_sign": {"agree": 3, "disagree": 0}, "on_each_pair's_order": {"agree": 3, "disagree": 0}, "mean_difference": 29.9, "mean_absolute_difference_as_percent_of_the_mean_size": 37.8, "mean_absolute_difference_in_changes_between_members_as_percent_of_their_mean_size": 18.0}, "ωB97M-V in C-PCM against ωB97M-V": {"on_each_member's_sign": {"agree": 3, "disagree": 0}, "on_each_pair's_order": {"agree": 3, "disagree": 0}, "mean_difference": -4.7, "mean_absolute_difference_as_percent_of_the_mean_size": 5.9, "mean_absolute_difference_in_changes_between_members_as_percent_of_their_mean_size": 8.1}}}, {"quantity": "the path's highest free energy above the separate reactants at 25 °C, in kJ/mol", "methods_and_checks": ["Each cluster is a free molecule, whose name gives the bond that breaks after a dash, or as atoms 1 and 2 of its SMILES, and one step's rate isn't a film's etch rate. The functionals' values are def2-TZVPD single points by PySCF 2.15.1, in SMD water unless another continuum is named, on B3LYP-D4's structures, which a learned potential proposed, and with B3LYP-D4's vibrations. Any CCSD(T) is Psi4 1.11's DLPNO, with MP2's correction to the basis limit and ωB97M-V's solvation. The separate reactants are the cluster alone, and the etchant with its waters, each at 1 mol/L but for water, which is pure. Every method's barrier is along the path whose top is the lowest found by ωB97M-V, though it may start from a minimum beside that path, and every method's highest free energy is on that same path, which needn't be the lowest by the other methods. These calculations missed their check against measurements. ωB97M-V's barriers are 13 kJ/mol (17%) off on average for molecules in water, and order 49 of 53 clearly different pairs rightly, but its differences are about as far off as the measured ones are large. Against films' etch rates it's 27 kJ/mol (30%) off for Si, Ge and their compounds, and 44 (54%) too low for metals' oxides. It orders only 24 of 35 clear pairs of films rightly, and wrongly makes nitride faster than silica in dilute HF, and Ge slower than Si in H₂O₂."], "members": [{"member": "SiH–Si at a corner of a ten-atom cage cut from silicon and capped with H, as on a (111) face", "ωB97M-V": 103.5, "PBE0-D3(BJ)": 116.5, "r²SCAN-D4": 110.3, "LC-ωPBE-D3(BJ)": 132.9, "ωB97M-V in C-PCM": 99.4}, {"member": "Si(OH)–Si at a corner of a ten-atom cage cut from silicon and capped with H, as on a (111) face", "ωB97M-V": 64.1, "PBE0-D3(BJ)": 70.0, "r²SCAN-D4": 58.1, "LC-ωPBE-D3(BJ)": 90.7, "ωB97M-V in C-PCM": 57.5}, {"member": "SiF–Si at a corner of a ten-atom cage cut from silicon and capped with H, as on a (111) face", "ωB97M-V": 69.8, "PBE0-D3(BJ)": 86.9, "r²SCAN-D4": 78.5, "LC-ωPBE-D3(BJ)": 103.5, "ωB97M-V in C-PCM": 66.4}], "agreement": {"margin": 4.0, "all methods": {"on_each_member's_sign": {"agree": 3, "disagree": 0}, "on_each_pair's_order": {"agree": 3, "disagree": 0}}, "PBE0-D3(BJ) against ωB97M-V": {"on_each_member's_sign": {"agree": 3, "disagree": 0}, "on_each_pair's_order": {"agree": 3, "disagree": 0}, "mean_difference": 12.0, "mean_absolute_difference_as_percent_of_the_mean_size": 15.2, "mean_absolute_difference_in_changes_between_members_as_percent_of_their_mean_size": 28.4}, "r²SCAN-D4 against ωB97M-V": {"on_each_member's_sign": {"agree": 3, "disagree": 0}, "on_each_pair's_order": {"agree": 3, "disagree": 0}, "mean_difference": 3.17, "mean_absolute_difference_as_percent_of_the_mean_size": 9.1, "mean_absolute_difference_in_changes_between_members_as_percent_of_their_mean_size": 37.3}, "LC-ωPBE-D3(BJ) against ωB97M-V": {"on_each_member's_sign": {"agree": 3, "disagree": 0}, "on_each_pair's_order": {"agree": 3, "disagree": 0}, "mean_difference": 29.9, "mean_absolute_difference_as_percent_of_the_mean_size": 37.8, "mean_absolute_difference_in_changes_between_members_as_percent_of_their_mean_size": 18.0}, "ωB97M-V in C-PCM against ωB97M-V": {"on_each_member's_sign": {"agree": 3, "disagree": 0}, "on_each_pair's_order": {"agree": 3, "disagree": 0}, "mean_difference": -4.7, "mean_absolute_difference_as_percent_of_the_mean_size": 5.9, "mean_absolute_difference_in_changes_between_members_as_percent_of_their_mean_size": 8.1}}}]}